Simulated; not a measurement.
{"property": "binding of a point defect to a dislocation", "host": "Rh", "host_structure": "fcc", "dislocation": "1/2⟨110⟩ 60° dislocation", "burgers_vector": "1/2⟨110⟩, 2.67 Å long", "line": "⟨110⟩", "glide_plane": "{111}", "defect": "Ru in place of Rh", "series": ["Substitutes for Rh, and its vacancy, at the 1/2⟨110⟩ 60° dislocation in Rh, by defect", "Ru in place of Rh at the dislocations of Rh, by dislocation", "Substitutional Ru at the 1/2⟨110⟩ 60° dislocation in fcc elements, by host"], "definition": "The defect's energy in the perfect crystal less that at its best place found at the core, each over the same cell without it, so that a positive value means attraction. The defect is defined by the atoms added and removed, and may take any shape.", "cell": "A periodic cell of 630 atoms, 8.0 Å long along the line, has two straight dislocations of opposite sign. Each lies 24 Å from the nearest other, and the cell was strained to cancel its mean normal stresses across the line, which leaves shear stresses of up to 1.8 GPa. Like dislocations repeat every 41 Å on a glide plane, which makes a split or spread core narrower than a lone one. One dislocation takes the defect.", "method": "Plane-wave PAW DFT in our DFT code, at 0 K, with no vibrations or spin–orbit coupling. Every run has a cutoff of 330 eV (the middle of its fade, and below the program's default for many elements), with our DFT code's larger frozen core for Rh, and Gaussian smearing of 0.25 eV. PBEsol relaxed the structures, at its own lattice. The values in r²SCAN and RPBE are single points on those, scaled to each one's own volume. Each supercell's energy follows our DFT code's search for lower electronic states, magnetic ones included. The reference is a perfect supercell of 243 atoms with the same length along the line. Forces are under 0.02 eV/Å, with the atoms over 11 Å across the line from the defect held, on a 1×1×2 k-mesh that is shifted by a quarter step. Half-shifted meshes of 2×3×8 and 3×3×8 in the two cells, run from the same moments with no new search, change PBEsol's binding by -0.01 eV, which is added to each method's value. They also decide between places within 0.08 eV.", "search": "At the core the learned potential PET-MAD made 42 relaxations, from unlike sites and from random leaps. DFT relaxed 6 structures: the lowest of those and some sites picked for their strain or bonding. The perfect crystal was searched likewise, with 1 in DFT.", "known_errors": "This kind of calculation narrowly missed its check against measurements. r²SCAN gave 9 of 13 bindings within a factor of 1.5 (median error 18%), while H in Al, N in Fe, O in Ta and Ag in Al were 36 to 70% too weak. Differences between like cases had 13 of 16 signs right, but a median error of 53%, where 50% was allowed. That covers only the hosts Al, Fe, Ni, Cu, Ag, Ta and W. In a test with embedded-atom potentials, this cell bound a vacancy 15% more strongly in Al and 26% more strongly in Cu than a cell over twice as wide. In 5 DFT repeats, a line at least half as long again changed the binding by 0.015 eV (3%) on average. In 11 random cases, a search twice as wide and from another seed changed none by over 0.03 eV (3%). On nine bindings in Al, Cu, Mo and W, eight of them in smaller cells, r²SCAN in VASP differed by 0.012 eV (2%) on average, and by at most 0.035 eV (9%). On 27 in Al, Nb and Ta it differed by 0.029 eV (4%) on average, and most for Fe, whose moments differed too: by 0.12 eV (14%) in Ta, and by 0.23 eV in Nb, where our DFT code found no binding. In 58 tests of r²SCAN, PBEsol and RPBE on small cells, these settings gave forces within 0.5% of those at 600 eV with the default cores.", "doubts": ["Some of these results are doubtful; see the notes after them."], "binding_energy_eV": {"PBEsol": 0.01, "r²SCAN": 0.01, "RPBE": 0.02}, "agreement": "At least one is within 0.03 eV of zero, so the sign is unsure. They span 0.01 eV, or 75% of their mean size.", "by_place": {"about": "PBEsol's binding at each unlike place that it relaxed, on the relaxations' mesh, plus the finer meshes' change of the best place's binding. So the other rows can be 0.1 eV off.", "columns": ["x from the core's middle (Å)", "y", "the clean site's volume (% over the crystal's)", "nearest atoms", "binding (eV)"], "rows": [[-4.4, -3.1, -3.2, "12 Rh at 2.58–2.69 Å", 0.01], [1.5, -0.9, -1.4, "12 Rh at 2.55–2.77 Å", 0.0], [3.1, -11.9, -0.2, "12 Rh at 2.64–2.67 Å", 0.0, "between the dislocations"], [-0.7, -0.9, -1.9, "12 Rh at 2.55–2.92 Å", -0.01], [6.0, -0.9, -0.8, "11 Rh at 2.53–2.68 Å", -0.07], [-2.6, 1.3, 7.3, "12 Rh at 2.57–2.92 Å", -0.07]]}, "structures_in_PBEsol": {"about": "Of the main states. Atoms are given in Å from the guest, with z along the line, and at the core y normal to {111}. The crystal's nearest neighbours are 2.67 Å apart. A Löwdin charge depends on its basis, and suits only a comparison of the two places.", "clean_core": {"atoms_unlike_the_crystal's_by_common_neighbour_analysis_in_2.67_ang_of_line": {"hcp": 7, "other": 3}}, "at_the_core": {"ang_from_the_core's_middle": 5.4, "side": "the extra half-plane's (compressed)", "clean_site's_Voronoi_volume_percent_over_the_crystal's": -3.2, "nearest_atoms": "12 Rh at 2.58–2.69 Å", "ang_off_its_site": 0.01, "host_atoms_that_moved_over_0.3_bonds": 0, "Lowdin_charge_e": 0.18, "moment_added_to_the_cell_muB": 0.0, "atoms": ["Ru 0.00 0.00 0.00", "Rh 2.23 -0.04 1.30", "Rh -2.24 0.09 -1.31", "Rh 2.23 -0.04 -1.36", "Rh -2.24 0.08 1.35", "Rh 1.50 2.14 0.06", "Rh -0.69 2.19 -1.26", "Rh -1.55 -2.13 -0.04", "Rh 0.70 -2.20 1.28", "Rh 0.00 -0.01 2.65", "Rh -0.01 0.00 -2.66", "Rh 0.70 -2.20 -1.38", "Rh -0.69 2.19 1.41", "Rh 1.49 2.16 -2.62", "Rh 2.96 -2.24 -0.08", "Rh -2.90 2.33 0.09", "Rh -1.55 -2.15 2.64", "Rh 1.49 2.15 2.74", "Rh -1.55 -2.15 -2.71"]}, "in_the_perfect_crystal": {"nearest_atoms": "12 Rh at 2.65–2.66 Å", "ang_off_its_site": 0.0, "host_atoms_that_moved_over_0.3_bonds": 0, "Lowdin_charge_e": 0.19, "moment_added_to_the_cell_muB": 0.0, "atoms": ["Ru 0.00 0.00 0.00", "Rh 0.00 0.00 2.65", "Rh 0.00 0.00 -2.65", "Rh 1.54 2.17 0.00", "Rh -1.54 -2.17 0.00", "Rh -0.77 2.17 1.33", "Rh 0.77 -2.17 1.33", "Rh -2.30 0.00 1.33", "Rh 2.30 0.00 -1.33", "Rh -0.77 2.17 -1.33", "Rh 2.31 0.00 1.33", "Rh 0.77 -2.17 -1.33", "Rh -2.31 0.00 -1.33", "Rh 1.54 2.18 2.68", "Rh 3.09 -2.18 0.00", "Rh -1.54 -2.18 2.68", "Rh -1.54 -2.18 -2.68", "Rh -3.09 2.18 0.00", "Rh 1.54 2.18 -2.68"]}}, "notes_on_the_results": {"doubts": ["The defect is hardly bound or is repelled, so the value is only that of the best place tried, 5 Å from the core's middle, and would tend to zero farther out."]}, "run_times": ["PBEsol relaxation of the host alone in the dipole's cell, with a search for lower electronic states, in our DFT code (630 atoms): 153 s on one H200.", "a search of a defect's sites and shapes, with the learned potential PET-MAD, 2 runs (243 to 630 atoms): 113 to 160 s each on 16 vCPUs (AMD EPYC).", "PBEsol relaxation of the defect in the dipole's cell, with a search for lower electronic states, in our DFT code, 6 runs (630 atoms): 133 to 142 s each on one H200.", "PBEsol single point of the host alone in the dipole's cell, on a finer mesh, in our DFT code (630 atoms): 138 s on one H200.", "PBEsol single point of the defect in the dipole's cell, on a finer mesh, in our DFT code, 2 runs (630 atoms): 135 to 137 s each on one H200.", "PBEsol single point of the defect in the dipole's cell, on a finer mesh, in our DFT code (630 atoms): 190 s on one H100.", "r²SCAN single point of the defect in the dipole's cell, with a search for lower electronic states, in our DFT code (630 atoms): 247 s on one H100.", "r²SCAN single point of the host alone in the dipole's cell, with a search for lower electronic states, in our DFT code (630 atoms): 235 s on one H200.", "RPBE single point of the defect in the dipole's cell, with a search for lower electronic states, in our DFT code (630 atoms): 142 s on one H200.", "RPBE single point of the host alone in the dipole's cell, with a search for lower electronic states, in our DFT code (630 atoms): 135 s on one H200.", "PBEsol relaxation of the host alone in the perfect supercell, with a search for lower electronic states, in our DFT code (243 atoms): 627 s on 16 vCPUs (AMD EPYC).", "PBEsol relaxation of the defect in the perfect supercell, with a search for lower electronic states, in our DFT code (243 atoms): 590 s on 16 vCPUs (AMD EPYC).", "PBEsol single point of the host alone in the perfect supercell, on a finer mesh, in our DFT code (243 atoms): 26 s on one H100.", "PBEsol single point of the defect in the perfect supercell, on a finer mesh, in our DFT code (243 atoms): 25 s on one H200.", "r²SCAN single point of the defect in the perfect supercell, with a search for lower electronic states, in our DFT code (243 atoms): 1,081 s on 16 vCPUs (AMD EPYC).", "r²SCAN single point of the host alone in the perfect supercell, with a search for lower electronic states, in our DFT code (243 atoms): 1,103 s on 16 vCPUs (AMD EPYC).", "RPBE single point of the defect in the perfect supercell, with a search for lower electronic states, in our DFT code (243 atoms): 554 s on 16 vCPUs (AMD EPYC).", "RPBE single point of the host alone in the perfect supercell, with a search for lower electronic states, in our DFT code (243 atoms): 514 s on 16 vCPUs (AMD EPYC)."]}